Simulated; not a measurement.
{"material": "P6₃mc BeO(11-20) on R-3m CdCN₂(11-20)", "family": "junctions of semiconductors and insulators", "design": {"substrate": "CdCN2", "film": "BeO", "fit": 1}, "method": "One abrupt interface between two stoichiometric slabs in vacuum, at 0 K, with the film strained to the substrate. Indices are on the axes of each space group's standard setting. Each crystal was relaxed beforehand in r²SCAN+rVV10 in VASP. The learned potential PET-MAD ranked its faces and endings, and with D3 chose the arrangement, and but for magnetic metals and some other magnets set the film's thinning and inner displacements and each slab's far face, which DFT holds as they are. r²SCAN+rVV10 in our DFT code (PAW, 480 eV, dipole correction) relaxed up to 6 Å on each side of the interface, and the same atoms of each slab alone, for up to three pairs of endings. The values are those of the pair with the highest work of separation less the cost of its two cuts, which is the potential's less what the bare slabs gain in DFT. Band edges are those of the unstrained bulk crystals in HSE06, plus any spin–orbit shift from r²SCAN in VASP, lined up by the atoms' potentials in each slab's middle, and followed to the interface along any field there.", "check_against_measurements": {"summary": "The valence offsets were compared with published measurements on 103 pairs, whatever face was measured, and the conduction offsets on 40, many of them derived from measured gaps. They were 0.91 and 0.93 eV off (root mean square). Half of the valence offsets were within 0.38 eV, but 19 missed by over 1 eV, and the worst by 3.9 eV. Sorted afterwards, those with a face that is said to be made neutral by a partly filled plane, or with a warning of a field, did no better than predicting no change, and those with a gap of over 6 eV were about 1.2 eV off. The work and the dipole are unchecked. About a fifth of the library was added after this comparison: most of its magnets, ordered alloys and semimetals, every crystal of over 24 atoms, and those with Pr, Nd or a noble gas.", "properties": {"valence offset": {"bar": "missed, with a mean error in a change of 0.92 eV, against a bar of 0.35 and 1.76 for predicting no change", "least_change_taken_as_resolved": "0.95 eV"}, "conduction offset": {"bar": "missed, with a mean error in a change of 0.70 eV, against a bar of 0.35 and 1.42 for predicting no change", "least_change_taken_as_resolved": "0.95 eV"}}}, "known_limit": "Our DFT code often warns that a k-mesh, which is shifted off Γ, lacks the crystal's symmetry. For 107 bulk crystals with that warning, the HSE06 gaps were within 0.1 eV of VASP's. Its effect on the slabs is untested.", "warnings": ["Nothing tests how far the two crystals would react in time, or whether this interface could be grown. Other faces, endings or oxygen contents can give very different values."], "substrate": {"formula": "CdCN2", "space_group": "R-3m", "lattice_lengths_A": [3.533, 3.533, 14.586], "face": "(11-20)", "cells_in_the_ending": 1, "outer_planes_before_relaxing": "CdCN₂, CdCN₂ at 1.8 Å", "on_the_relaxed_bare_face": "each element's outermost atom lies at a depth of 0.0 Å for C, 0.0 Å for N and 0.1 Å for Cd", "hse06_gap_eV": 3.6, "r2scan_rvv10_gap_without_spin_orbit_coupling_eV": 2.73, "spin_orbit_coupling_included": true, "bare_ionisation_energy_eV": 5.52, "bare_electron_affinity_eV": 1.93}, "film": {"formula": "BeO", "space_group": "P6_3mc", "lattice_lengths_A": [2.689, 2.689, 4.366], "face": "(11-20)", "cells_in_the_ending": 1, "outer_planes_before_relaxing": "Be₂O₂, Be₂O₂ at 1.3 Å, Be₂O₂ at 2.7 Å", "on_the_relaxed_bare_face": "each element's outermost atom lies at a depth of 0.0 Å for O and 0.2 Å for Be", "note": "The lattice lengths are the unstrained crystal's, and the bare levels the strained film's.", "hse06_gap_eV": 9.59, "r2scan_rvv10_gap_without_spin_orbit_coupling_eV": 8.51, "spin_orbit_coupling_included": false, "bare_ionisation_energy_eV": 8.53, "bare_electron_affinity_eV": -1.07}, "fit": "3 cells of BeO(11-20) on 2 of CdCN₂(11-20), with [1-10-1] along [1-100], in 59.5 Å² and 232 atoms; the film is strained by +2.5% and −4.9% in the plane and +0.6% along its normal", "values": {"valence_offset_eV": -2.54, "conduction_offset_eV": 3.46, "work_of_separation_J_per_m2": 0.67, "shortest_distance_across_A": 1.82, "interface_dipole_eV": 0.47, "alignment": "straddling (type I), with the lower conduction edge in CdCN₂ and the higher valence edge in CdCN₂"}, "standard_errors": {}, "definitions": {"valence_offset_eV": "The film's valence edge less the substrate's.", "conduction_offset_eV": "The film's conduction edge less the substrate's.", "work_of_separation_J_per_m2": "The energy to part the interface into two relaxed slabs, with the film still strained.", "shortest_distance_across_A": "The shortest distance between an atom of the substrate and one of the film.", "interface_dipole_eV": "How far joining raises the film's levels against the substrate's, from where a common vacuum level puts them."}, "search": ["the learned potential PET-MAD, with D3's dispersion, relaxed 32 placings, and has a work of separation of 0.73 J/m² for this one", "CdCN₂ ends, before relaxing and in one cell of its face, in CdCN₂, CdCN₂ at 1.8 Å", "BeO ends, before relaxing and in one cell of its face, in Be₂O₂, Be₂O₂ at 1.3 Å, Be₂O₂ at 2.7 Å"], "other_endings": [], "bonding": "shortest distance across 1.82 Å (Be–N, the film's atom first); contacts within 1.17 times their covalent radii and 0.7 Å of both atoms' shortest: Be–N 3.4 per nm² at 1.82–1.89 Å, O–Cd 1.7 per nm² at 2.31 Å", "structure": {"cell_A": [[-2.367, 5.643, 0.0], [-8.178, -5.643, 0.0], [0.0, 0.0, 48.0]], "symbols": "Cd C N N Cd C N N Cd C N N Cd C N N Cd C N N Cd C N N Cd C N N Cd C N N Cd C N N Cd C N N Cd C N N Cd C N N Cd C N N Cd C N N Cd C N N Cd C N N Cd C N N Cd C N N Cd C N N Cd C N N Cd C N N Cd C N N Be Be O O Be Be O O Be Be O O Be Be O O Be Be O O Be Be O O Be Be O O Be Be O O Be Be O O Be Be O O Be Be O O Be Be O O Be Be O O Be Be O O Be Be O O Be Be O O Be Be O O Be Be O O Be Be O O Be Be O O Be Be O O Be Be O O Be Be O O Be Be O O Be Be O O Be Be O O Be Be O O Be Be O O Be Be O O Be Be O O Be Be O O Be Be O O Be Be O O Be Be O O Be Be O O Be Be O O", "substrate_atoms": 88, "positions_from_the_learned_potential_A": [[-10.54, -0.0, 7.04], [-3.82, 2.82, 6.83], [-2.8, 3.51, 6.84], [-4.83, 2.12, 6.84], [-9.36, -2.82, 8.46], [-2.63, 0.0, 8.65], [-1.55, 0.57, 8.66], [-3.71, -0.57, 8.66], [-10.54, 0.0, 10.39], [-3.82, 2.82, 10.34], [-2.69, 3.31, 10.34], [-4.95, 2.33, 10.34], [-1.18, 2.82, 12.11], [-2.64, 0.0, 12.11], [-1.5, 0.48, 12.11], [-3.77, -0.48, 12.11], [-0.0, 0.0, 13.87], [-3.82, 2.82, 13.87], [-2.69, 3.3, 13.87], [-4.95, 2.35, 13.87], [-1.18, 2.82, 15.64], [-2.64, 0.0, 15.64], [-1.5, 0.48, 15.64], [-3.77, -0.48, 15.64], [-0.0, 0.0, 17.41], [-3.82, 2.82, 17.41], [-2.69, 3.3, 17.41], [-4.95, 2.35, 17.41], [-1.18, 2.82, 19.17], [-2.64, 0.0, 19.17], [-1.5, 0.48, 19.17], [-3.77, -0.48, 19.17], [-0.02, 0.02, 20.92], [-3.83, 2.82, 20.84], [-2.73, 3.36, 20.81], [-4.93, 2.28, 20.86], [-9.37, -2.69, 22.69], [-2.67, 0.0, 22.61], [-1.64, 0.66, 22.55], [-3.71, -0.66, 22.65], [-5.11, -0.09, 24.38], [-3.78, 2.87, 24.03], [-2.89, 3.69, 23.93], [-4.67, 2.04, 24.05], [-5.27, -0.0, 7.04], [-6.72, -2.82, 6.83], [-5.71, -2.13, 6.84], [-7.74, -3.52, 6.84], [-6.45, 2.82, 8.46], [-7.9, 0.0, 8.65], [-6.82, 0.57, 8.66], [-8.98, -0.57, 8.66], [-5.27, 0.0, 10.39], [-6.73, -2.82, 10.34], [-5.6, -2.33, 10.34], [-7.85, -3.31, 10.34], [-4.09, -2.82, 12.11], [-7.91, 0.0, 12.11], [-6.77, 0.48, 12.11], [-9.04, -0.48, 12.11], [-5.27, 0.0, 13.87], [-6.73, -2.82, 13.87], [-5.59, -2.35, 13.87], [-7.86, -3.3, 13.87], [-4.09, -2.82, 15.64], [-7.91, 0.0, 15.64], [-6.77, 0.48, 15.64], [-9.04, -0.48, 15.64], [-5.27, 0.0, 17.41], [-6.73, -2.82, 17.41], [-5.59, -2.35, 17.41], [-7.86, -3.3, 17.41], [-4.09, -2.82, 19.17], [-7.91, 0.0, 19.17], [-6.77, 0.48, 19.17], [-9.04, -0.48, 19.17], [-5.27, -0.03, 20.93], [-6.72, -2.82, 20.99], [-5.57, -2.39, 21.0], [-7.88, -3.25, 20.98], [-6.43, 2.7, 22.75], [-7.9, 0.02, 22.74], [-6.72, 0.39, 22.78], [-9.06, -0.34, 22.7], [-0.25, 0.14, 24.35], [-6.81, -2.9, 24.62], [-5.69, -2.41, 24.67], [-7.95, -3.36, 24.63], [-4.85, 2.38, 40.98], [-4.7, -0.01, 40.98], [-4.3, 3.78, 41.16], [-3.87, 1.24, 41.17], [-4.83, -2.36, 39.88], [-2.45, -1.08, 39.88], [-4.1, -0.93, 39.84], [-1.68, 0.34, 39.85], [-5.05, 2.36, 38.47], [-4.59, -0.15, 38.47], [-4.31, 3.79, 38.49], [-3.83, 1.27, 38.49], [-4.84, -2.35, 37.14], [-2.44, -1.09, 37.14], [-4.1, -0.92, 37.14], [-1.69, 0.34, 37.14], [-5.05, 2.35, 35.79], [-4.59, -0.15, 35.79], [-4.31, 3.79, 35.79], [-3.84, 1.28, 35.79], [-4.84, -2.35, 34.44], [-2.44, -1.09, 34.44], [-4.1, -0.92, 34.44], [-1.69, 0.34, 34.44], [-5.05, 2.35, 33.08], [-4.59, -0.15, 33.09], [-4.31, 3.79, 33.09], [-3.84, 1.28, 33.09], [-4.84, -2.35, 31.73], [-2.44, -1.09, 31.73], [-4.1, -0.92, 31.73], [-1.69, 0.34, 31.73], [-5.06, 2.35, 30.39], [-4.59, -0.16, 30.39], [-4.31, 3.78, 30.38], [-3.84, 1.27, 30.38], [-4.84, -2.35, 29.02], [-2.44, -1.1, 29.05], [-4.09, -0.92, 29.02], [-1.69, 0.33, 29.02], [-5.08, 2.33, 27.64], [-4.61, -0.15, 27.67], [-4.32, 3.77, 27.66], [-3.82, 1.27, 27.65], [-4.81, -2.37, 26.27], [-2.57, -0.98, 26.55], [-4.11, -0.91, 26.29], [-1.71, 0.27, 26.28], [-6.79, -1.38, 40.98], [-6.64, -3.77, 40.98], [-6.24, 0.01, 41.16], [-5.8, -2.53, 41.17], [-9.13, -0.48, 39.88], [-6.76, 0.8, 39.88], [-8.4, 0.95, 39.84], [-5.98, 2.22, 39.85], [-6.99, -1.41, 38.47], [-6.53, -3.91, 38.47], [-6.25, 0.03, 38.49], [-5.77, -2.49, 38.49], [-9.14, -0.47, 37.14], [-6.74, 0.79, 37.14], [-8.4, 0.96, 37.14], [-5.99, 2.22, 37.14], [-6.99, -1.41, 35.79], [-6.53, -3.92, 35.79], [-6.25, 0.02, 35.79], [-5.78, -2.49, 35.79], [-9.14, -0.47, 34.44], [-6.74, 0.79, 34.44], [-8.4, 0.96, 34.44], [-5.99, 2.22, 34.44], [-6.99, -1.41, 33.08], [-6.53, -3.92, 33.09], [-6.25, 0.02, 33.09], [-5.78, -2.49, 33.09], [-9.14, -0.47, 31.73], [-6.74, 0.79, 31.73], [-8.4, 0.96, 31.73], [-5.99, 2.22, 31.73], [-6.99, -1.41, 30.4], [-6.53, -3.91, 30.39], [-6.24, 0.02, 30.4], [-5.77, -2.48, 30.38], [-9.14, -0.46, 29.1], [-6.74, 0.79, 29.09], [-8.4, 0.97, 29.05], [-5.98, 2.21, 29.05], [-6.98, -1.43, 27.69], [-6.56, -3.88, 27.68], [-6.24, 0.01, 27.72], [-5.77, -2.48, 27.66], [-8.93, -0.44, 26.69], [-6.91, 0.95, 26.66], [-8.42, 0.94, 26.41], [-6.08, 2.17, 26.41], [-0.55, 0.5, 40.98], [-2.77, 3.75, 40.98], [-8.17, -3.75, 41.16], [-10.11, -0.64, 41.17], [-2.89, 1.4, 39.88], [-8.69, -2.96, 39.88], [-2.16, 2.84, 39.84], [-7.92, -1.54, 39.85], [-0.74, 0.47, 38.47], [-2.66, 3.61, 38.47], [-8.19, -3.73, 38.49], [-10.08, -0.61, 38.49], [-2.9, 1.41, 37.14], [-8.68, -2.97, 37.14], [-2.16, 2.85, 37.14], [-7.93, -1.55, 37.14], [-0.75, 0.47, 35.79], [-2.65, 3.61, 35.79], [-8.18, -3.74, 35.79], [-10.08, -0.61, 35.79], [-2.9, 1.41, 34.44], [-8.68, -2.97, 34.44], [-2.16, 2.85, 34.44], [-7.93, -1.55, 34.44], [-0.75, 0.47, 33.08], [-2.65, 3.61, 33.09], [-8.18, -3.74, 33.09], [-10.08, -0.61, 33.09], [-2.9, 1.41, 31.73], [-8.68, -2.97, 31.73], [-2.16, 2.85, 31.73], [-7.93, -1.55, 31.73], [-0.75, 0.48, 30.39], [-2.65, 3.61, 30.39], [-8.19, -3.74, 30.38], [-10.09, -0.6, 30.4], [-2.9, 1.42, 29.06], [-8.69, -2.97, 29.03], [-2.17, 2.85, 29.05], [-7.93, -1.55, 29.06], [-0.73, 0.48, 27.67], [-2.64, 3.6, 27.66], [-8.19, -3.74, 27.66], [-10.1, -0.61, 27.72], [-2.67, 1.46, 26.56], [-8.68, -2.87, 26.31], [-2.09, 2.82, 26.41], [-7.94, -1.52, 26.44]], "relaxed_positions_A": [[-10.54, -0.0, 7.04], [-3.82, 2.82, 6.83], [-2.8, 3.51, 6.84], [-4.83, 2.12, 6.84], [-9.36, -2.82, 8.46], [-2.63, 0.0, 8.65], [-1.55, 0.57, 8.66], [-3.71, -0.57, 8.66], [-10.54, 0.0, 10.39], [-3.82, 2.82, 10.34], [-2.69, 3.31, 10.34], [-4.95, 2.33, 10.34], [-1.18, 2.82, 12.11], [-2.64, 0.0, 12.11], [-1.5, 0.48, 12.11], [-3.77, -0.48, 12.11], [0.0, 0.0, 13.87], [-3.82, 2.82, 13.87], [-2.69, 3.3, 13.87], [-4.95, 2.35, 13.87], [-1.18, 2.82, 15.64], [-2.64, 0.0, 15.64], [-1.5, 0.48, 15.64], [-3.77, -0.48, 15.64], [0.0, 0.0, 17.41], [-3.82, 2.82, 17.41], [-2.69, 3.3, 17.41], [-4.95, 2.35, 17.41], [-1.18, 2.82, 19.17], [-2.64, 0.0, 19.17], [-1.5, 0.48, 19.17], [-3.77, -0.48, 19.17], [-0.02, 0.04, 20.91], [-3.82, 2.83, 20.84], [-2.72, 3.37, 20.81], [-4.93, 2.29, 20.86], [-9.37, -2.66, 22.66], [-2.66, 0.01, 22.61], [-1.64, 0.68, 22.55], [-3.69, -0.66, 22.67], [-5.1, -0.09, 24.39], [-3.74, 2.9, 24.06], [-2.86, 3.74, 23.93], [-4.61, 2.05, 24.11], [-5.27, -0.0, 7.04], [-6.72, -2.82, 6.83], [-5.71, -2.13, 6.84], [-7.74, -3.52, 6.84], [-6.45, 2.82, 8.46], [-7.9, 0.0, 8.65], [-6.82, 0.57, 8.66], [-8.98, -0.57, 8.66], [-5.27, 0.0, 10.39], [-6.73, -2.82, 10.34], [-5.6, -2.33, 10.34], [-7.85, -3.31, 10.34], [-4.09, -2.82, 12.11], [-7.91, 0.0, 12.11], [-6.77, 0.48, 12.11], [-9.04, -0.48, 12.11], [-5.27, 0.0, 13.87], [-6.73, -2.82, 13.87], [-5.59, -2.35, 13.87], [-7.86, -3.3, 13.87], [-4.09, -2.82, 15.64], [-7.91, 0.0, 15.64], [-6.77, 0.48, 15.64], [-9.04, -0.48, 15.64], [-5.27, 0.0, 17.41], [-6.73, -2.82, 17.41], [-5.59, -2.35, 17.41], [-7.86, -3.3, 17.41], [-4.09, -2.82, 19.17], [-7.91, 0.0, 19.17], [-6.77, 0.48, 19.17], [-9.04, -0.48, 19.17], [-5.26, -0.03, 20.93], [-6.71, -2.81, 21.0], [-5.55, -2.4, 21.01], [-7.87, -3.22, 20.99], [-6.37, 2.71, 22.75], [-7.87, 0.05, 22.73], [-6.69, 0.41, 22.8], [-9.04, -0.3, 22.67], [-0.23, 0.17, 24.34], [-6.82, -2.89, 24.63], [-5.7, -2.4, 24.68], [-7.96, -3.36, 24.64], [-4.87, 2.38, 41.01], [-4.72, -0.02, 41.01], [-4.32, 3.77, 41.2], [-3.88, 1.23, 41.2], [-4.85, -2.37, 39.92], [-2.47, -1.09, 39.91], [-4.12, -0.93, 39.88], [-1.69, 0.33, 39.88], [-5.07, 2.35, 38.51], [-4.61, -0.16, 38.51], [-4.33, 3.78, 38.52], [-3.85, 1.27, 38.52], [-4.86, -2.36, 37.18], [-2.45, -1.1, 37.18], [-4.11, -0.92, 37.18], [-1.7, 0.33, 37.18], [-5.07, 2.35, 35.82], [-4.61, -0.16, 35.83], [-4.33, 3.78, 35.83], [-3.86, 1.27, 35.82], [-4.86, -2.36, 34.47], [-2.45, -1.1, 34.47], [-4.11, -0.92, 34.47], [-1.7, 0.33, 34.47], [-5.07, 2.35, 33.12], [-4.61, -0.16, 33.12], [-4.33, 3.78, 33.12], [-3.86, 1.27, 33.12], [-4.86, -2.36, 31.77], [-2.45, -1.1, 31.77], [-4.11, -0.92, 31.77], [-1.7, 0.33, 31.77], [-5.08, 2.34, 30.41], [-4.61, -0.17, 30.41], [-4.33, 3.78, 30.42], [-3.86, 1.26, 30.41], [-4.86, -2.36, 29.04], [-2.46, -1.11, 29.07], [-4.11, -0.92, 29.05], [-1.71, 0.32, 29.04], [-5.1, 2.33, 27.65], [-4.63, -0.17, 27.68], [-4.34, 3.76, 27.68], [-3.84, 1.26, 27.67], [-4.83, -2.37, 26.28], [-2.58, -0.99, 26.55], [-4.12, -0.92, 26.31], [-1.73, 0.26, 26.3], [-6.81, -1.39, 41.01], [-6.66, -3.78, 41.01], [-6.25, 0.01, 41.2], [-5.82, -2.53, 41.2], [-9.15, -0.49, 39.92], [-6.77, 0.79, 39.91], [-8.42, 0.95, 39.88], [-6.0, 2.21, 39.88], [-7.0, -1.41, 38.51], [-6.55, -3.92, 38.51], [-6.27, 0.02, 38.52], [-5.79, -2.5, 38.52], [-9.16, -0.48, 37.18], [-6.76, 0.78, 37.18], [-8.42, 0.96, 37.18], [-6.01, 2.21, 37.18], [-7.01, -1.42, 35.82], [-6.54, -3.92, 35.83], [-6.26, 0.02, 35.83], [-5.79, -2.49, 35.82], [-9.16, -0.48, 34.47], [-6.76, 0.78, 34.47], [-8.42, 0.96, 34.47], [-6.01, 2.21, 34.47], [-7.01, -1.42, 33.12], [-6.54, -3.92, 33.12], [-6.26, 0.02, 33.12], [-5.79, -2.49, 33.12], [-9.16, -0.48, 31.77], [-6.76, 0.78, 31.77], [-8.42, 0.96, 31.77], [-6.01, 2.21, 31.77], [-7.01, -1.42, 30.42], [-6.55, -3.92, 30.42], [-6.26, 0.01, 30.43], [-5.79, -2.49, 30.41], [-9.16, -0.48, 29.11], [-6.76, 0.78, 29.11], [-8.42, 0.96, 29.08], [-6.0, 2.2, 29.07], [-7.0, -1.43, 27.71], [-6.58, -3.89, 27.7], [-6.26, 0.01, 27.74], [-5.79, -2.48, 27.69], [-8.96, -0.45, 26.69], [-6.92, 0.94, 26.66], [-8.43, 0.94, 26.44], [-6.09, 2.16, 26.43], [-0.57, 0.5, 41.01], [-2.78, 3.74, 41.01], [-8.19, -3.76, 41.2], [-10.12, -0.65, 41.2], [-2.91, 1.39, 39.92], [-8.71, -2.97, 39.91], [-2.18, 2.83, 39.88], [-7.93, -1.55, 39.88], [-0.76, 0.47, 38.51], [-2.67, 3.6, 38.51], [-8.2, -3.74, 38.52], [-10.09, -0.62, 38.52], [-2.92, 1.41, 37.18], [-8.69, -2.98, 37.18], [-2.18, 2.84, 37.18], [-7.95, -1.55, 37.18], [-0.77, 0.46, 35.82], [-2.67, 3.6, 35.83], [-8.2, -3.75, 35.83], [-10.1, -0.61, 35.82], [-2.92, 1.41, 34.47], [-8.69, -2.98, 34.47], [-2.18, 2.84, 34.47], [-7.95, -1.55, 34.47], [-0.77, 0.46, 33.12], [-2.67, 3.6, 33.12], [-8.2, -3.75, 33.12], [-10.1, -0.61, 33.12], [-2.92, 1.41, 31.77], [-8.69, -2.98, 31.77], [-2.18, 2.84, 31.77], [-7.95, -1.55, 31.77], [-0.77, 0.47, 30.41], [-2.67, 3.6, 30.42], [-8.21, -3.75, 30.41], [-10.1, -0.61, 30.43], [-2.92, 1.41, 29.08], [-8.71, -2.99, 29.05], [-2.19, 2.84, 29.08], [-7.95, -1.56, 29.09], [-0.75, 0.47, 27.67], [-2.65, 3.59, 27.67], [-8.2, -3.75, 27.68], [-10.12, -0.61, 27.73], [-2.71, 1.45, 26.55], [-8.7, -2.87, 26.32], [-2.11, 2.8, 26.43], [-7.96, -1.52, 26.47]], "largest_force_eV_per_A": 0.052}, "run_times": ["structure search with the learned potential PET-MAD and D3 (232 atoms): 1,029 s on 16 vCPUs (AMD EPYC).", "r²SCAN+rVV10 potentials and edges of a bulk crystal in our DFT code, 2 runs (4 atoms): 3 to 4 s each on 16 vCPUs (AMD EPYC).", "HSE06 band edges of a bulk crystal in our DFT code, 2 runs (4 atoms): 4 to 6 s each on 16 vCPUs (AMD EPYC).", "r²SCAN+rVV10 relaxation of a slab in our DFT code, 3 runs (88 to 232 atoms): 53 to 428 s each on 16 vCPUs (AMD EPYC, Intel Xeon).", "r²SCAN+rVV10 single point of a slab in our DFT code, 3 runs (88 to 232 atoms): 26 to 116 s each on 16 vCPUs (AMD EPYC)."]}